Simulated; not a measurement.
{"series": "Pairs of P on a site of N with a defect between the sites in wurtzite GaN, at the charge -1", "what_changes": "the partner", "about": "These values are gathered from the members' own records, and the series may have further members that aren't given here. A pair of members is compared in the methods that have both. The methods disagree on it if two put it in opposite orders, each by more than any stated margin, and it's otherwise too close to tell if one is within that margin. Signs are counted likewise. A percentage is null where the mean size is within the margin. Agreement between methods doesn't show that they're right.", "quantities": [{"quantity": "the relaxation volume with the Fermi level tied to the valence band's edge, in Å³", "methods_and_checks": ["Plane-wave PAW DFT, from supercells' stresses, with each method on its own lattice. Against measurements, and as a share of their mean size, HSE06 missed the volumes of 12 dopants in Si, Ge, GaAs and diamond by 20% on average, the pressure shifts of 16 levels in Si, Ge, GaAs and InP by 19%, and the traceless dipoles of 6 defects in Si and diamond by 26%, with every clear sign right. Most of those levels' shifts are largely the band's own. No other host was checked, and so no oxide or nitride."], "members": [{"member": "an interstitial F", "HSE06": 22.4, "DD-r²SCAN": 22.1, "r²SCAN": 22.4}, {"member": "an interstitial H", "HSE06": 18.4, "DD-r²SCAN": 18.2, "r²SCAN": 18.2}, {"member": "an interstitial N", "note": "At the charge 0 the two parts aren't bonded to each other, but lie on opposite sides of one Ga. At the charge -1 the two parts aren't bonded to each other, but lie on opposite sides of one Ga.", "HSE06": 26.6, "DD-r²SCAN": 26.2, "r²SCAN": 26.5}], "agreement": {"margin": 0.7, "all methods": {"on_each_member's_sign": {"agree": 3, "disagree": 0}, "on_each_pair's_order": {"agree": 3, "disagree": 0}}, "DD-r²SCAN against HSE06": {"on_each_member's_sign": {"agree": 3, "disagree": 0}, "on_each_pair's_order": {"agree": 3, "disagree": 0}, "mean_difference": -0.3, "mean_absolute_difference_as_percent_of_the_mean_size": 1.3, "mean_absolute_difference_in_changes_between_members_as_percent_of_their_mean_size": 2.4}, "r²SCAN against HSE06": {"on_each_member's_sign": {"agree": 3, "disagree": 0}, "on_each_pair's_order": {"agree": 3, "disagree": 0}, "mean_difference": -0.1, "mean_absolute_difference_as_percent_of_the_mean_size": 0.4, "mean_absolute_difference_in_changes_between_members_as_percent_of_their_mean_size": 2.4}}}]}